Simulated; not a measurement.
{"material": "amorphous Si₈₁Mg₁₄Y₅ oxynitride with 39% N", "family": "silicate, aluminate and oxynitride glasses", "design": {"Al": 0, "Mg": 14, "Sr": 0, "La": 0, "Y": 5, "Sc": 0, "Ta": 0, "Ti": 0, "nitrogen": 39}, "nominal_atomic_percent": {"Si": 31.95, "Mg": 5.52, "Y": 1.97, "O": 36.94, "N": 23.62}, "method": "One small cell of this glass, which a learned potential quenched from the melt. r²SCAN in the DFT code relaxed the atoms without spin, in a cell whose volume the potential had set, and HSE06 was run on the result. A gap lies between a cell's highest filled and lowest empty levels at Γ, so tail and defect states count. The formation energy is from the elements' crystals and O₂ and N₂ molecules, with no correction. The quench is many orders of magnitude faster than any real melt's, and the glass has no hydrogen or pores, so a deposited film may be denser or lighter. This composition may crystallise, unmix or lose nitrogen when it is really melted.", "check_against_measurements": "None of these values has been checked against measurements.", "atoms_in_the_cell": {"Mg": 4, "N": 18, "O": 28, "Si": 24, "Y": 2}, "shows_crystalline_order": false, "formation_energy_ev_per_atom": -2.164, "r2scan_gap_ev": 3.574, "hse06_gap_ev": 4.5, "relaxation": {"converged": true, "steps": 7, "energy_change_ev": -0.156, "largest_force_left_ev_per_angstrom": 0.052}, "structure_from_the_learned_potential": {"cubic_cell_side_angstrom": 9.824, "positions_angstrom": {"Mg": [[6.386, 2.523, 0.187], [4.951, 2.983, 7.313], [3.272, 8.467, 1.915], [1.995, 2.875, 6.245]], "N": [[2.924, 2.025, 1.841], [8.34, 2.279, 4.686], [9.801, 0.463, 3.975], [3.736, 9.397, 7.787], [1.372, 5.512, 2.552], [2.318, 6.027, 5.219], [1.322, 3.322, 4.458], [9.516, 4.13, 8.131], [5.162, 3.749, 1.235], [1.479, 8.634, 6.477], [3.781, 4.298, 3.59], [4.218, 2.091, 9.136], [4.242, 6.503, 7.469], [0.515, 6.044, 0.31], [2.146, 8.455, 3.626], [9.034, 7.055, 7.736], [8.53, 9.605, 6.476], [8.377, 1.986, 8.156]], "O": [[8.262, 5.884, 2.308], [6.983, 8.256, 1.677], [0.924, 2.149, 9.777], [6.682, 7.323, 4.064], [4.784, 8.504, 5.508], [3.002, 1.197, 5.735], [5.002, 9.24, 2.953], [6.313, 8.059, 7.557], [1.251, 1.497, 7.442], [5.625, 2.482, 5.459], [6.651, 1.137, 1.467], [5.607, 6.074, 2.148], [6.505, 4.142, 3.658], [9.762, 7.437, 5.072], [6.478, 3.86, 8.502], [2.805, 4.331, 0.232], [9.658, 7.919, 2.327], [1.238, 0.06, 1.563], [4.864, 9.339, 0.392], [6.896, 0.06, 4.435], [1.68, 5.874, 7.803], [6.127, 0.821, 8.082], [7.025, 6.51, 9.528], [3.244, 6.792, 0.852], [3.361, 4.053, 6.844], [7.481, 4.178, 6.22], [8.022, 9.128, 9.045], [0.138, 2.448, 2.252]], "Si": [[2.091, 5.638, 0.955], [9.596, 8.197, 6.533], [7.736, 0.417, 7.891], [9.782, 6.343, 1.927], [4.659, 0.507, 8.859], [6.965, 3.267, 4.946], [0.19, 2.419, 8.413], [6.025, 9.535, 1.587], [4.722, 8.053, 7.106], [8.37, 0.556, 4.919], [2.177, 4.791, 3.933], [5.196, 4.548, 2.734], [2.38, 0.19, 6.868], [0.74, 9.119, 2.958], [3.726, 2.978, 0.693], [6.993, 6.864, 2.525], [0.216, 5.796, 8.454], [7.582, 7.604, 8.523], [7.9, 3.655, 7.709], [1.337, 1.699, 1.429], [0.063, 2.302, 3.872], [2.955, 5.652, 6.808], [1.635, 7.607, 4.991], [5.845, 8.684, 4.333]], "Y": [[5.063, 5.736, 9.598], [3.886, 2.029, 3.926]]}}, "structure_relaxed_by_dft": {"cubic_cell_side_angstrom": 9.824, "positions_angstrom": {"Mg": [[6.406, 2.55, 0.238], [4.932, 2.925, 7.277], [3.337, 8.357, 1.98], [1.94, 2.891, 6.302]], "N": [[2.886, 2.043, 1.846], [8.357, 2.292, 4.711], [0.013, 0.481, 4.003], [3.755, 9.388, 7.778], [1.382, 5.513, 2.545], [2.315, 6.039, 5.221], [1.404, 3.285, 4.442], [9.494, 4.139, 8.131], [5.13, 3.737, 1.254], [1.472, 8.664, 6.455], [3.797, 4.356, 3.599], [4.219, 2.087, 9.138], [4.232, 6.502, 7.464], [0.525, 6.062, 0.304], [2.134, 8.445, 3.613], [9.037, 7.078, 7.732], [8.528, 9.611, 6.482], [8.351, 1.99, 8.156]], "O": [[8.282, 5.869, 2.292], [7.031, 8.246, 1.671], [0.886, 2.182, 9.795], [6.717, 7.305, 4.055], [4.804, 8.479, 5.478], [2.996, 1.239, 5.816], [5.04, 9.183, 2.924], [6.312, 8.08, 7.537], [1.198, 1.495, 7.464], [5.62, 2.474, 5.424], [6.689, 1.124, 1.468], [5.641, 6.07, 2.13], [6.53, 4.131, 3.638], [9.77, 7.439, 5.074], [6.462, 3.849, 8.518], [2.783, 4.306, 0.217], [9.653, 7.922, 2.342], [1.173, 0.092, 1.577], [4.906, 9.331, 0.378], [6.945, 0.038, 4.401], [1.668, 5.848, 7.787], [6.121, 0.838, 8.049], [7.038, 6.506, 9.494], [3.27, 6.736, 0.855], [3.352, 4.051, 6.846], [7.445, 4.181, 6.229], [7.994, 9.135, 9.052], [0.1, 2.48, 2.272]], "Si": [[2.089, 5.613, 0.943], [9.6, 8.212, 6.523], [7.718, 0.422, 7.893], [9.798, 6.353, 1.927], [4.671, 0.505, 8.854], [6.96, 3.27, 4.948], [0.152, 2.427, 8.431], [6.059, 9.528, 1.569], [4.731, 8.035, 7.078], [8.394, 0.568, 4.921], [2.19, 4.821, 3.931], [5.209, 4.561, 2.737], [2.376, 0.201, 6.901], [0.736, 9.131, 2.96], [3.701, 2.962, 0.693], [7.024, 6.857, 2.515], [0.214, 5.809, 8.452], [7.577, 7.617, 8.506], [7.872, 3.654, 7.709], [1.292, 1.718, 1.447], [0.081, 2.302, 3.885], [2.953, 5.644, 6.798], [1.638, 7.616, 4.991], [5.879, 8.667, 4.31]], "Y": [[5.071, 5.686, 9.575], [3.737, 2.123, 3.958]]}}, "run_times": ["a learned potential's quench at 7 K/ps in LAMMPS, 4 melts to a run, 4 runs (398 atoms): 4,513 to 4,726 s each on 4 vCPUs (AMD EPYC).", "a learned potential's quench of 6 small cells in LAMMPS (81 atoms): 292 s on 4 vCPUs (AMD EPYC).", "r²SCAN relaxation, 6 runs (76 to 84 atoms): 16 to 32 s each on 16 vCPUs (AMD EPYC, Intel Xeon).", "r²SCAN single point, 6 runs (76 to 84 atoms): 5 to 31 s each on 16 vCPUs (AMD EPYC, Intel Xeon).", "HSE06 single point, 6 runs (76 to 84 atoms): 10 to 45 s each on 16 vCPUs (AMD EPYC, Intel Xeon)."]}